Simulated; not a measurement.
{"title": "F dissolved in WC, between its sites and at its vacancies", "series": ["F in conducting carbides, at vacancies", "F in conducting carbides, between the sites", "Light impurities in WC, at C vacancies", "Light impurities in WC, at W vacancies", "Light impurities in WC, between the sites"], "method": "Plane-wave PAW DFT in VASP 6.6.1, in a neutral periodic cell of the ideal crystal, of fixed size, with no spin–orbit coupling. The supercells have no spin, though PBEsol tested the guest's main structures for a moment. The learned potentials PET-MAD-S 1.6 and PET-OMAD-S 1.0 proposed structures and shaped the optimiser's steps, and give none of the values. r²SCAN relaxed them with quicker settings: a coarse 2×2×2 k-mesh, a smearing of 0.2 eV, a cutoff of 400 eV, and softer PAW datasets, some with fewer semicore shells. Those also gave the guest's force constants, by central differences with the host held still. Its final energies are single points at 500 eV, with the recommended or harder datasets, on a 5×5×5 mesh in the coarse mesh's density (Harris's energy), extrapolated from a smearing of 0.1 eV to none. For those each structure was given any symmetry that it had within 0.1 Å, and stretched to those datasets' lattice, which was relaxed at 800 eV. r²SCAN+rVV10, PBEsol and RPBE gave single points at those structures on the coarse mesh, stretched to each one's own lattice (for r²SCAN+rVV10 only to first order, by the pressure), and take r²SCAN's correction for the mesh and its force constants. Each relaxed its own gases and elements.", "search": "Each potential relaxed the guest from starts all over the crystal and within 2.8 Å of each vacancy, and shook the lowest forms. Forms with a neighbour of another element in the vacancy, and the guest at that neighbour's site, were also sought. r²SCAN screened the unlike low ones by single points, and relaxed the likeliest. A lower form can be missed, and the guest meets no other defect or guest. Twenty random cases were searched again, harder and from another seed but with the same potentials. They gave no lower interstitial, and one trap that was 0.04 eV lower. ", "definitions": "A solution energy is that of putting one guest atom in the crystal, in the lowest form found, and is positive where that costs energy. It's static unless it has the zero-point energies, of the guest and the gas alone. At a vacancy the guest may take the empty site or lie beside it, and the removed atom joins its own pure element (diamond; body-centred cubic W), so those energies are lower in a crystal that is poor in that element, and the sites are not for one equilibrium. A binding energy is that gained when an interstitial guest meets a vacancy that is already there. A solubility is the guests per host atom in equilibrium with 1 bar of each named gas, for an ideal gas and guests that don't meet. Above about −2 it only says how far the guest's activity must fall for the solution to be dilute, and any compound that the guest forms with the host would cap it. Values at a temperature count the guest's own harmonic vibrations and its equivalent places, but not the host's vibrations, expansion, melting or changes of phase, which can be worth a decade or two. A relaxation volume is the defect's swelling of the crystal at a fixed shape: the rise in the cell's pressure times its volume, over the bulk modulus for an even scaling of the perfect crystal. A free crystal's can differ much where the crystal is anisotropic or its atoms shift under pressure, and a small one even in sign. The strain energy is roughly what the even swelling would release, and hasn't been taken off.", "known_errors": "We found no sound measurement for this sort of guest and host, so these values are unchecked. In tests, a still finer mesh moved solution and binding energies by up to 0.07 eV (6%) in eight cases, harder datasets at 600 eV by up to 0.04 eV (1%) in six, and a self-consistent density moved five solution energies by up to 0.03 eV (1%). Seventeen metals' vacancies were within 3% of a second program's. The fine mesh's own correction can be 0.6 eV (20 to 60%), so the other methods, which borrow it, aren't wholly independent. The cell's size wasn't tested. Relaxation volumes come from the coarse mesh, and were up to 12% off for five interstitials, and probably about 20% for copper's vacancy, though one doubtful test gave 50%.", "host": {"name": "WC", "structure": "WC type", "space_group": "P-6m2 (187)", "r²SCAN lattice constants, Å": [2.917, 2.917, 2.839], "r²SCAN bulk modulus, under a uniform stretch with no relaxation, GPa": 405, "supercell": "128 sites, about 11 Å or more from their images", "formation energy, eV per atom": {"r²SCAN": -0.21, "r²SCAN+rVV10": -0.21, "PBEsol": -0.23, "RPBE": -0.19}, "r²SCAN mean Bader charges, e": {"W": 1.43, "C": -1.43}}, "forms": {"as an interstitial": {"solution energy, eV": {"from F₂ gas": {"static": {"r²SCAN": 2.29, "r²SCAN+rVV10": 2.21, "PBEsol": 2.73, "RPBE": 3.05}, "with zero-point energies": {"r²SCAN": 2.39, "r²SCAN+rVV10": 2.3, "PBEsol": 2.82, "RPBE": 3.14}}, "from HF, leaving H₂": {"static": {"r²SCAN": 5.12, "r²SCAN+rVV10": 5.03, "PBEsol": 5.53, "RPBE": 5.74}, "with zero-point energies": {"r²SCAN": 5.13, "r²SCAN+rVV10": 5.04, "PBEsol": 5.54, "RPBE": 5.76}}}, "agreement": "r²SCAN, r²SCAN+rVV10, PBEsol and RPBE put the static solution energy from F₂ gas from 2.21 to 3.05 eV, a spread of 37% of r²SCAN's value.", "log₁₀ of the solubility in this form": {"under F₂": {"100 °C": {"r²SCAN": -37.1, "r²SCAN+rVV10": -35.9, "PBEsol": -42.9, "RPBE": -47.3}, "400 °C": {"r²SCAN": -22.9, "r²SCAN+rVV10": -22.2, "PBEsol": -26.1, "RPBE": -28.6}, "800 °C": {"r²SCAN": -16.3, "r²SCAN+rVV10": -15.9, "PBEsol": -18.3, "RPBE": -19.9}}, "under HF and H₂": {"100 °C": {"r²SCAN": -74.5, "r²SCAN+rVV10": -73.3, "PBEsol": -80.0, "RPBE": -83.0}, "400 °C": {"r²SCAN": -43.8, "r²SCAN+rVV10": -43.1, "PBEsol": -46.8, "RPBE": -48.5}, "800 °C": {"r²SCAN": -29.5, "r²SCAN+rVV10": -29.1, "PBEsol": -31.4, "RPBE": -32.5}}}, "r²SCAN's lowest form": {"form": "The guest lies 1.68 Å from the nearest site, which is one of W.", "guest's nearest atoms' distances, Å": {"W": [1.9, 1.9, 1.9], "C": [2.3, 2.3, 2.3, 2.3, 2.3, 2.3]}, "guest's Bader charge, e": -0.72, "guest's Bader volume, Å³": 6.2, "quanta of the guest's vibrations, meV": [44, 102, 102], "relaxation volume, Å³": 9.8, "strain energy of the fixed cell, eV": 0.09, "atoms around the guest (x y z from it, Å)": "W -1.65 -0.95 0.00; W 1.65 -0.95 0.00; W 0.00 1.90 0.00; C -1.54 0.89 1.46; C -1.54 0.89 -1.46; C 1.54 0.89 1.46; C 1.54 0.89 -1.46; C 0.00 -1.78 1.46; C 0.00 -1.78 -1.46; W -1.46 -0.84 2.83; W -1.46 -0.84 -2.83; W 1.46 -0.84 2.83; W 1.46 -0.84 -2.83; W 0.00 1.69 2.83; W 0.00 1.69 -2.83; W -2.93 1.69 0.00; W 2.93 1.69 0.00; W 0.00 -3.38 0.00"}}, "at the C vacancy": {"lone vacancy's formation energy, eV": {"r²SCAN": 2.55, "r²SCAN+rVV10": 2.63, "PBEsol": 2.61, "RPBE": 2.36}, "solution energy, with the making of the vacancy, eV": {"from F₂ gas": {"static": {"r²SCAN": 0.36, "r²SCAN+rVV10": 0.3, "PBEsol": 0.86, "RPBE": 1.17}, "with zero-point energies": {"r²SCAN": 0.39, "r²SCAN+rVV10": 0.33, "PBEsol": 0.89, "RPBE": 1.2}}, "from HF, leaving H₂": {"static": {"r²SCAN": 3.18, "r²SCAN+rVV10": 3.12, "PBEsol": 3.66, "RPBE": 3.86}, "with zero-point energies": {"r²SCAN": 3.13, "r²SCAN+rVV10": 3.07, "PBEsol": 3.61, "RPBE": 3.82}}}, "binding energy, eV": {"static": {"r²SCAN": 4.49, "r²SCAN+rVV10": 4.54, "PBEsol": 4.48, "RPBE": 4.24}, "with zero-point energies": {"r²SCAN": 4.55, "r²SCAN+rVV10": 4.6, "PBEsol": 4.54, "RPBE": 4.3}}, "agreement": "r²SCAN, r²SCAN+rVV10, PBEsol and RPBE put the static binding energy from 4.24 to 4.54 eV, a spread of 7% of r²SCAN's value.", "log₁₀ of the vacancies per host atom that would trap half of the guests": {"100 °C": {"r²SCAN": -61.9, "r²SCAN+rVV10": -62.6, "PBEsol": -61.8, "RPBE": -58.7}, "400 °C": {"r²SCAN": -34.7, "r²SCAN+rVV10": -35.1, "PBEsol": -34.7, "RPBE": -32.9}, "800 °C": {"r²SCAN": -22.2, "r²SCAN+rVV10": -22.4, "PBEsol": -22.1, "RPBE": -21.0}}, "in r²SCAN": {"form": "The guest is on a site of C, 0.0 Å from its centre.", "guest's nearest atoms' distances, Å": {"W": [2.29, 2.29, 2.29, 2.29, 2.29, 2.29], "C": [2.81, 2.81, 2.9, 2.9, 2.9, 2.9, 2.9, 2.9]}, "guest's Bader charge, e": -0.79, "guest's Bader volume, Å³": 8.0, "quanta of the guest's vibrations, meV": [43, 43, 43], "relaxation volume, Å³": 2.6, "strain energy of the fixed cell, eV": 0.01, "atoms around the guest (x y z from it, Å)": "W 0.00 -1.75 -1.48; W 0.00 -1.75 1.48; W -1.51 0.87 -1.48; W -1.51 0.87 1.48; W 1.51 0.87 -1.48; W 1.51 0.87 1.48; C 0.00 0.00 2.81; C 0.00 0.00 -2.81; C 2.90 0.02 0.00; C -2.90 0.02 0.00; C -1.46 2.50 0.00; C 1.46 2.50 0.00; C 1.43 -2.52 0.00; C -1.43 -2.52 0.00"}}, "at the W vacancy": {"lone vacancy's formation energy, eV": {"r²SCAN": 6.42, "r²SCAN+rVV10": 6.64, "PBEsol": 6.71, "RPBE": 6.02}, "solution energy, with the making of the vacancy, eV": {"from F₂ gas": {"static": {"r²SCAN": 5.3, "r²SCAN+rVV10": 5.38, "PBEsol": 5.72, "RPBE": 5.51}, "with zero-point energies": {"r²SCAN": 5.36, "r²SCAN+rVV10": 5.44, "PBEsol": 5.77, "RPBE": 5.57}}, "from HF, leaving H₂": {"static": {"r²SCAN": 8.13, "r²SCAN+rVV10": 8.2, "PBEsol": 8.52, "RPBE": 8.21}, "with zero-point energies": {"r²SCAN": 8.1, "r²SCAN+rVV10": 8.18, "PBEsol": 8.49, "RPBE": 8.19}}}, "binding energy, eV": {"static": {"r²SCAN": 3.41, "r²SCAN+rVV10": 3.47, "PBEsol": 3.72, "RPBE": 3.56}, "with zero-point energies": {"r²SCAN": 3.45, "r²SCAN+rVV10": 3.5, "PBEsol": 3.76, "RPBE": 3.59}}, "agreement": "r²SCAN, r²SCAN+rVV10, PBEsol and RPBE put the static binding energy from 3.41 to 3.72 eV, a spread of 9% of r²SCAN's value.", "log₁₀ of the vacancies per host atom that would trap half of the guests": {"100 °C": {"r²SCAN": -47.4, "r²SCAN+rVV10": -48.1, "PBEsol": -51.6, "RPBE": -49.4}, "400 °C": {"r²SCAN": -26.7, "r²SCAN+rVV10": -27.1, "PBEsol": -29.1, "RPBE": -27.9}, "800 °C": {"r²SCAN": -17.2, "r²SCAN+rVV10": -17.4, "PBEsol": -18.6, "RPBE": -17.9}}, "in r²SCAN": {"form": "The guest lies 1.22 Å from the nearest site, which is one of W. Site with no atom of its own within 0.7 Å: W (1.2 Å from the guest).", "guest's nearest atoms' distances, Å": {"W": [2.0, 2.0], "C": [2.26, 2.26, 2.26, 2.26, 2.6, 2.6]}, "guest's Bader charge, e": -0.68, "guest's Bader volume, Å³": 8.1, "quanta of the guest's vibrations, meV": [46, 56, 78], "relaxation volume, Å³": 2.6, "strain energy of the fixed cell, eV": 0.01, "atoms around the guest (x y z from it, Å)": "W 1.88 -0.68 0.00; W 0.35 1.97 0.00; C -1.11 1.25 1.52; C -1.11 1.25 -1.52; C 0.53 -1.58 1.52; C 0.53 -1.58 -1.52; C 1.88 1.08 1.43; C 1.88 1.08 -1.43; W -1.07 -0.62 2.77; W -1.07 -0.62 -2.77; W -2.49 1.93 0.00; W 0.43 -3.13 0.00; C -2.58 -1.49 1.47; C -2.58 -1.49 -1.47; W 1.86 -0.62 2.83; W 1.86 -0.62 -2.83; W 0.39 1.92 2.83; W 0.39 1.92 -2.83"}}}, "run_times": ["a perfect crystal, relaxed in r²SCAN in VASP, 4 runs (1 to 2 atoms): 68 to 289 s each on 32 vCPUs (AMD EPYC, Intel Xeon).", "a perfect crystal, relaxed in PBEsol in VASP, 3 runs (1 to 2 atoms): 49 to 114 s each on 32 vCPUs (AMD EPYC).", "a perfect crystal, relaxed in RPBE in VASP, 3 runs (1 to 2 atoms): 35 to 168 s each on 32 vCPUs (AMD EPYC, Intel Xeon).", "a perfect crystal, relaxed in r²SCAN+rVV10 in VASP, 3 runs (1 to 2 atoms): 68 to 114 s each on 32 vCPUs (AMD EPYC).", "a reference gas, relaxed in r²SCAN in VASP, with its vibrations, 3 runs (2 atoms): 197 to 355 s each on 16 vCPUs (AMD EPYC, Intel Xeon).", "a reference gas, relaxed in PBEsol in VASP, with its vibrations, 3 runs (2 atoms): 142 to 195 s each on 16 vCPUs (AMD EPYC, Intel Xeon).", "a reference gas, relaxed in RPBE in VASP, with its vibrations, 3 runs (2 atoms): 90 to 153 s each on 16 vCPUs (AMD EPYC).", "a reference gas, relaxed in r²SCAN+rVV10 in VASP, with its vibrations, 3 runs (2 atoms): 550 to 829 s each on 16 vCPUs (AMD EPYC).", "single points in r²SCAN and r²SCAN+rVV10 in VASP, with Bader charges by critic2, and r²SCAN's levels on the fine mesh, 7 runs (127 to 129 atoms): 2,716 to 8,207 s each on 32 vCPUs (AMD EPYC, Intel Xeon).", "a PBEsol single point in VASP, on the coarse mesh, 7 runs (127 to 129 atoms): 568 to 1,236 s each on 16 vCPUs (AMD EPYC, Intel Xeon).", "a RPBE single point in VASP, on the coarse mesh, 7 runs (127 to 129 atoms): 677 to 1,200 s each on 16 vCPUs (AMD EPYC, Intel Xeon).", "a search for forms and paths with the learned potential PET-MAD-S 1.6, which only proposes structures (129 atoms): 1,514 s on 8 vCPUs (AMD EPYC).", "a search for forms and paths with the learned potential PET-OMAD-S 1.0, which only proposes structures (129 atoms): 1,537 s on 8 vCPUs (AMD EPYC).", "the choice of the next runs, with any further paths from the learned potential PET-MAD-S 1.6, 9 runs: 2 s each on 4 vCPUs (AMD EPYC, Intel Xeon).", "a r²SCAN single point in VASP, to screen a proposed structure, 25 runs (127 to 129 atoms): 564 to 1,946 s each on 16 vCPUs (AMD EPYC, Intel Xeon).", "a r²SCAN relaxation in VASP, with the guest's force constants, 3 runs (128 to 129 atoms): 2,835 to 4,047 s each on 32 vCPUs (AMD EPYC, Intel Xeon).", "a r²SCAN search for a saddle in VASP, with the guest's force constants and a descent to its ends, 3 runs (129 atoms): 980 to 5,557 s each on 32 vCPUs (AMD EPYC).", "a r²SCAN search for a saddle in VASP, from an elastic band, with the guest's force constants and a descent to its ends, 2 runs (129 atoms): 8,112 to 16,941 s each on 32 vCPUs (AMD EPYC).", "PBEsol single points in VASP, with and without spin, 4 runs (128 to 129 atoms): 1,543 to 1,986 s each on 16 vCPUs (AMD EPYC, Intel Xeon).", "a search for single sites' forms with the learned potential PET-MAD-S 1.6, which only proposes structures, 2 runs (127 atoms): 602 to 672 s each on 4 vCPUs (AMD EPYC).", "a search for single sites' forms with the learned potential PET-OMat-S 1.0, which only proposes structures, 2 runs (127 atoms): 500 to 505 s each on 4 vCPUs (AMD EPYC).", "a r²SCAN relaxation in VASP, 2 runs (127 atoms): 729 to 966 s each on 32 vCPUs (AMD EPYC).", "a search for the guest's forms at a vacancy with the learned potential PET-MAD-S 1.6, which only proposes structures, 4 runs (128 atoms): 151 to 406 s each on 8 vCPUs (AMD EPYC, Intel Xeon).", "a search for the guest's forms at a vacancy with the learned potential PET-OMAD-S 1.0, which only proposes structures, 2 runs (128 atoms): 135 to 276 s each on 8 vCPUs (AMD EPYC)."]}